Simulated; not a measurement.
{"what": "One Ar atom of 35 eV hits a rearranged form of amorphous SiO₂ with F, along the normal, as an ion from a plasma would", "aimed_at": "a point 0.1 Å from the highest Si atom", "series": "Other records change one of the energy, the projectile, the angle, the aim and the surface.", "method": "Born–Oppenheimer dynamics on r²SCAN forces from plane-wave PAW DFT in VASP, at a cutoff of 400 eV, with the PAW files O_GW_new, Si_GW, H_GW, F_GW_new and Ar_GW, the Γ point, Gaussian smearing of 0.08 eV and no dipole correction. Our script moved the atoms by velocity Verlet, with a varying time step. The slab was relaxed in r²SCAN, to forces of 0.12 eV/Å, and starts at rest, with no thermal or zero-point motion. The Ar arrives as a neutral atom with 35 eV far from the surface, and stands for an ion that has been neutralised on its way in. The atoms at the slab's back are on weak springs, with friction and a mass of at least 16 daltons, so that they take up the shock as a deep solid would. Atoms over 6.8 Å to the side of the first contact have a weaker friction, which takes up what would have spread sideways, unless the projectile has touched them or they're off their sites. Spin-polarised states are tried as atoms come loose. They're also tried every 70 steps while a bond is broken. From 165 fs on, up to 32 more trials come every four steps while a recoil of B, C, N, O, S, Se, Mo or W that has been torn from its bonds has no moment, or has come back with a high spin (when a lower one is tried), and up to 20 of them every ten steps while a bond is broken and there's no spin. A torn recoil counts as loose. If a trial's state is lower, and the atom or group that gains the moment is loose, that gets the difference back as motion, having been pulled back by too high a state. Otherwise the difference is lost. Whatever comes clear of the slab is taken out of the cell, and its energy is corrected for the rest of its way by calculating it and the slab apart. The run ends 60 fs after the last atom had 1 eV or was on its way out, or at a limit of time or steps. It goes on for up to 510 fs after the hardest collision while a halogen, or a projectile heavier than He, is driven in and most of the energy is potential, since it may then rebound. If a bond has changed, an atom other than H is over 2 Å from its place, or the slab has gained or lost an atom, it's then relaxed with its back held, which is a sudden quench.", "surface": "The slab was cut from a glass that the learned potential PET-MAD-S 1.6 quenched from the melt, and that r²SCAN+rVV10 relaxed to zero stress. Its lower part is held, and the cut bonds there are capped with H or OH. That potential chose which silanols to condense, and annealed the top, and r²SCAN+rVV10 then chose among several forms. F took the place of every silanol's OH, and one Si bears two. This is one patch of 1.5 nm² of one glass, whose sites differ from each other and from other patches'. It has strained small rings, and hollows about 5 Å deep. Its highest filled level lies at its back. All that, and any count in its name, describes the surface as it was first made. A further search with nothing added, on learned potentials and then in DFT, found a rearranged form, which is the start here. Its energy against the first, in eV a cell, is -1.61 in r²SCAN+rVV10, -1.81 in RPBE and -1.60 in rev-vdW-DF2. Back bonds broken: 3 Si–O. New ones: 3 Si–O. A real surface needn't have this form. For this impact it was repeated sideways, to 2 times the area. The cell is Si₅₈O₁₀₈F₁₂H₁₂, over 290 Å², and 10.7 Å thick. Here only 38 atoms count as its back, and the rest are free.", "known_errors": "This is one trajectory, and no yield or mean. The first collision changes smoothly with the aim and the energy, but what leaves and what damage stays can change wholly with a shift of a few tenths of an Å, as a real surface's vibrations would bring. The surface is undamaged, where one under a plasma is soon disordered. The electrons stay in their ground state, so an ion's neutralisation energy and any heating of the electrons are left out. Along the part of its path that lies no more than 1 Å outside the slab, Lindhard and Scharff's formula puts the projectile's loss to them at 0.6 eV (2% of its energy), which is only a rough guide for so slow an atom, and ignores the slab's gap, which should lessen it. The usual cells' sizes and frictions were tested with the learned potential NEP89 and a ZBL repulsion, on 780 impacts of Ar at 25 to 75 eV on 13 surfaces, against cells of about 800 to 1,500 atoms, which for the amorphous ones were wider but no deeper. The projectile's fate was the same in 97%, and the energy that it kept differed by a mean 0.4% of the impact's. Where either cell lost an atom off its top, both lost as many in about 70%. The counts of broken bonds differed by 28% of their mean. This sort of impact hasn't been checked against measurements.", "depths": "Depths count down from the host's top, which is the highest atom of its own elements in the slab at rest, outside any loose molecule, and are negative above that. Bonds are judged by distance.", "first_atoms_near_the_line_of_flight_in_r²SCAN": [{"atom": "F", "depth_Å": -0.84, "off_the_line_by_Å": 0.89, "bonded_to": "1 Si", "its_shortest_bond_Å": 1.57, "Bader_charge_e": -0.82}, {"atom": "Si", "depth_Å": 0.43, "off_the_line_by_Å": 0.1, "bonded_to": "3 O and 1 F", "its_shortest_bond_Å": 1.57, "Bader_charge_e": 3.24}, {"atom": "O", "depth_Å": 0.0, "off_the_line_by_Å": 1.64, "bonded_to": "2 Si", "its_shortest_bond_Å": 1.61, "Bader_charge_e": -1.61}, {"atom": "O", "depth_Å": 0.82, "off_the_line_by_Å": 1.48, "bonded_to": "2 Si", "its_shortest_bond_Å": 1.61, "Bader_charge_e": -1.61}], "outcome_in_r²SCAN": "The Ar is reflected, and keeps 3.99 eV (11.4% of its energy). Nothing else leaves within 234 fs. Once relaxed, atoms of the slab that have moved by over 1 Å: 1 Si, 1 O and 1 F (the deepest began 1.6 Å beneath the host's top). The furthest move is 7.20 Å. Bonds between its remaining atoms that are broken: 1 Si–F. New ones: 1 Si–O and 1 Si–F (1.71 to 1.80 Å).", "the_trajectory_in_r²SCAN": {"fs": 234, "steps": 136, "the_projectile's_greatest_depth_Å": -0.81, "its_closest_approaches_Å": {"F": 1.59, "O": 1.87, "Si": 1.67}, "falls_to_a_lower_electronic_state": ["0.05 eV at 49 fs, of which 0.05 went back into motion"], "what_came_clear": [{"what": "Ar", "through": "the top", "clear_after_fs": 87, "kinetic_energy_far_away_eV": 3.99, "degrees_from_the_normal": 63, "turned_by_degrees": 117, "cost_of_the_rest_of_its_way_when_taken_out_eV": 0.03}], "greatest_kinetic_energy_of_one_of_the_slab's_atoms_eV": {"O": {"in_the_trajectory": 6.69, "from_a_head-on_collision_of_two_free_atoms": 28.59}, "Si": {"in_the_trajectory": 3.13, "from_a_head-on_collision_of_two_free_atoms": 33.94}, "F": {"in_the_trajectory": 14.55, "from_a_head-on_collision_of_two_free_atoms": 30.58}}, "where_the_energy_is_at_the_end_eV": {"the_motion_of_all_that_left": 3.99, "the_motion_of_all_that_stayed": 9.79, "potential_energy": 15.08, "taken_up_by_friction": 6.54, "lost_in_changes_of_electronic_state": 0.0, "lost_by_the_total's_error": -0.41}, "some_steps": {"columns": ["fs", "the projectile's depth, Å", "its kinetic energy, eV", "its nearest atom, Å", "the slab's kinetic energy, eV", "the potential energy, eV"], "rows": [[1.0, -3.96, 35.01, "F 3.25", 0.0, -0.01], [6.0, -3.31, 34.89, "F 2.63", 0.0, 0.11], [11.0, -2.67, 33.38, "F 2.04", 0.04, 1.57], [16.4, -2.02, 25.14, "F 1.61", 1.91, 7.98], [17.5, -1.9, 22.54, "F 1.59", 3.43, 9.09], [23.9, -1.35, 13.66, "Si 1.86", 14.26, 7.0], [34.9, -0.85, 3.24, "Si 1.80", 18.02, 13.69], [51.2, -0.93, 3.62, "O 2.48", 17.5, 13.84], [65.7, -1.21, 4.02, "O 3.15", 16.45, 14.56], [80.3, -1.5, 4.03, "O 3.71", 14.77, 16.26], [122.1, null, null, null, 9.59, 20.61], [204.0, null, null, null, 9.93, 16.44]]}}, "the_hardest_collision": {"about": "The step with the greatest force on the projectile, before anything had left. Its potential energy counts from the slab at rest and the projectile far away, and is a single point in each method on r²SCAN's structures.", "fs": 17.5, "depth_Å": -1.9, "nearest_atom": "F", "distance_Å": 1.59, "r²SCAN_force_eV_per_Å": 29.0, "the_projectile's_kinetic_energy_eV": 22.54, "potential_energy_eV": {"r²SCAN": 9.09, "r²SCAN+rVV10": 9.01, "PBEsol": 8.56, "RPBE": 9.33}, "the_methods'_spread": "0.77 eV, which is 2% of the impact's energy"}, "afterwards": {"about": "The slab was relaxed in r²SCAN to forces of 0.06 eV/Å, which can leave a few tenths of an eV of strain. The lasting energy is that of this slab, and of each atom or group that was taken out, relaxed and at rest, over the untouched slab's and the free projectile's. The other methods' are single points on r²SCAN's structures.", "lasting_energy_eV (negative is downhill)": {"r²SCAN": 3.96, "r²SCAN+rVV10": 3.89, "PBEsol": 3.51, "RPBE": 3.66}, "methods_on_its_sign": "they agree", "starting_places_with_no_like_atom_within_1_Å": "1 Si, 1 O and 1 F", "the_furthest_moves_of_over_1_Å": ["F from 0.50 -0.74 0.84 to 3.00 -5.98 -3.41", "Si from -0.09 -0.03 -0.43 to -0.76 0.96 -1.28", "O from -0.21 -1.11 -1.64 to -0.48 -0.31 -2.19"]}, "starting_structure": {"about": "36 atoms at and beneath the first contact, relaxed in r²SCAN. All places are in Cartesian Å, with x and y from the aim, and z from the host's top. The line of flight crosses x = y = 0 at z = -0.43.", "cell": [[11.864, 12.041, 0.0], [-12.232, 12.041, 0.0], [0.0, 0.0, 24.7]], "r²SCAN_gap_on_these_k-points_eV": 6.52, "atoms": ["F 0.50 -0.74 0.84", "F -3.69 2.02 0.21", "O -1.56 0.50 0.00", "Si -0.09 -0.03 -0.43", "F 3.45 0.91 -0.51", "Si -2.84 1.12 -0.76", "O 0.88 1.19 -0.82", "O 2.52 3.25 -1.22", "O -3.81 -0.07 -1.27", "Si 2.33 1.65 -1.35", "F -3.66 -2.64 -1.39", "O -0.21 -1.11 -1.64", "O -2.27 1.99 -1.99", "O -3.66 4.17 -2.00", "Si -3.74 -1.34 -2.26", "Si 2.75 4.45 -2.29", "O 1.31 5.00 -2.78", "Si -2.58 3.32 -2.86", "O 2.48 1.29 -2.91", "Si -0.78 -1.40 -3.13", "O -1.18 4.07 -3.13", "O -5.10 -1.45 -3.13", "O -2.39 -1.25 -3.16", "O 4.81 0.17 -3.39", "O -0.34 -2.90 -3.55", "O 3.59 3.91 -3.60", "Si 0.00 5.01 -3.73", "Si 3.38 0.58 -4.04", "O -0.12 -0.36 -4.19", "O -3.24 2.88 -4.27", "O -4.75 0.74 -4.32", "Si -0.84 -4.14 -4.48", "O 2.50 -0.69 -4.56", "Si 1.06 -0.43 -5.29", "O 1.18 0.94 -6.14", "O 0.75 -1.59 -6.35"]}, "run_times": ["r²SCAN relaxation in VASP, 2 runs (190 atoms): 3,731 to 4,796 s each on 32 vCPUs (AMD EPYC, Intel Xeon).", "single points of a free atom or molecule in VASP, in several spin states (r²SCAN) (1 atoms): 32 s on 16 vCPUs (AMD EPYC).", "a leg of a r²SCAN trajectory in VASP, 10 runs (191 atoms): 2,138 to 13,789 s each on 32 vCPUs (AMD EPYC).", "r²SCAN relaxation in VASP, after an impact (190 atoms): 7,237 s on 32 vCPUs (AMD EPYC).", "single points in VASP (r²SCAN, r²SCAN+rVV10, PBEsol, RPBE), 3 runs (190 to 191 atoms): 558 to 1,447 s each on 32 vCPUs (AMD EPYC, Intel Xeon).", "single points of a free atom or molecule in VASP, in several spin states (r²SCAN, r²SCAN+rVV10, PBEsol, RPBE) (1 atoms): 54 s on 16 vCPUs (AMD EPYC).", "r²SCAN single point in VASP, with Bader's charges by critic2 (190 atoms): 680 s on 32 vCPUs (AMD EPYC)."]}